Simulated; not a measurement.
{"subject": "Diffusion of the Sc interstitial along the coincidence interface of Al3Sc(111) with two sheets of graphene", "series": ["Interstitials diffusing along the coincidence interface of Al3Sc(111) with two sheets of graphene, in which the moving element changes", "Diffusion of the Sc interstitial along interfaces of Al3Sc (L12), in which the liner or cap changes"], "method": "Plane-wave PAW r²SCAN+rVV10, at a cutoff of 390 eV, with no spin–orbit coupling, zero-point energy, tunnelling or entropy. The periodic cell has 136 sites and one defect, 10.0 Å from its images. Its size is fixed, as are the atoms at its second interface, 15.6 Å away through the Al3Sc and 7.0 Å on the other side. The sheets were kept from sliding as a whole. The perfect crystal's cell has 108 sites, and meshes that are about as dense. A learned potential proposed the defect's forms and the hops between them, some of several atoms at once, from 4.5 Å into the Al3Sc, where heights are negative, to 1.0 Å beyond the interface. An optimiser of ours then relaxed on r²SCAN+rVV10's forces the forms that might be lowest, and the forms and saddles of the lowest routes, aiming at 0.03 eV/Å, on 4 k-points and with a Gaussian smearing of 0.25 eV. Those runs had no spin. Hops in which atoms pass from site to site in a ring round the cell, or that take an antisite about half its width from the rest of the defect, were left out. Each relaxed hop was traced from end to end, in steps that move no atom by more than about 1 Å, so a short one may have no points but its ends and its top. No frequencies were calculated. Each energy is a single point on 28 k-points, with a search for lower electronic states, extrapolated from a smearing of 0.15 eV. There the program solves a few k-points and interpolates to the rest, and the search's trials take a coarser mesh. The other methods are such single points on r²SCAN+rVV10's deciding structures, on 28 k-points, scaled to their own volume of Al3Sc: rev-vdW-DF2 (390 eV, lengths × 1.0035) and RPBE+D4 (390 eV, lengths × 0.9961). Lengths, charges and moments are r²SCAN+rVV10's. A route is a chain of hops that carries the defect on without end, at least partly along the named direction, and its migration barrier is its highest point over that defect's lowest form. Forms with Sc on the other element's site, beside an extra atom of that, were sought too, and a barrier counts from one if it's lowest. Hops to them weren't sought systematically, though any that turned up count, and that atom wasn't followed away. The clean interface has the crystal's composition, and a strongly bound defect may mean that a real one doesn't. Each migration barrier counts from the lowest state in its own cell, so where the interface binds the mover it can have a higher one than the crystal and still carry more.", "known_errors": "In random cases without a gap, a second search, twice as hard and on another potential, changed the easiest direction's value by 0.03 eV on average (2% of the mean value), and by over 0.1 eV in 4 of 32, and the other direction's by 0.02 eV on average (1% of the mean value), and by over 0.1 eV in 3 of 32. In tests, mostly of metals' grain boundaries, a new search in a cell of about twice the area changed the easiest direction's value by 0.15 eV on average (8% of the mean value), and by over 0.1 eV in 7 of 12, and the other direction's by 0.13 eV on average (6% of the mean value), and by over 0.1 eV in 3 of 11. One ordered boundary or interface at 0 K isn't a real one, which is more disordered and has many routes.", "lab_check": "This sort missed its lab check, of activation energies along wires' interfaces. Differences between liners or caps were off by 0.39 eV, or 128% of their measured size. Real liners and caps are often amorphous, and ours are crystals.", "clean_interface": {"method": "r²SCAN+rVV10", "surface_cells_of_wire_and_partner": [3, 16], "angle_between_their_shortest_lattice_vectors_deg": 30.0, "wire_strain_percent": 0, "partner_principal_strains_percent": [1.8, 1.8], "wire_thickness_A": 15.6, "partner_thickness_A": 7.0, "wire_atoms_in_a_full_layer": 12, "wire_atoms_added_at_the_interface": 0, "wires_outer_layers": [{"atoms": 12, "spacing_from_the_partners_first_layer_A": 3.65}], "pairs_across_the_interface": {"Al-C": {"shortest_A": 3.61}, "Sc-C": {"shortest_A": 3.73}}, "work_of_separation_J_m2": 0.34, "work_of_parting_one_layer_within_the_wire_J_m2": 2.62, "found_by": "learned potentials' searches over translations and the number of the wire's formula units, with the lowest forms relaxed in r²SCAN+rVV10. The orientation and termination were chosen, and the interface was kept sharp."}, "doubts": ["Some of these results are doubtful; see the notes after them."], "in_the_perfect_crystal": [{"defect": "the Sc interstitial", "searched": {"PET-MAD": {"starts": 156, "forms": 8, "paths": 488}, "r²SCAN+rVV10": {"forms": 8, "paths": 2, "further_tops_looked_at": 4}}, "forms": [{"form": "A", "antisites": ["Sc on Al"], "atoms_between_sites": ["Al", "Al"], "Sc_atom_farthest_off_a_site": {"neighbours_A": {"Al": [2.82, 2.94, 2.94, 2.94, 2.94, 2.96, 2.96, 2.96, 2.96], "Sc": [3.01, 3.01, 3.01, 3.01]}, "next_atom_beyond_those_A": 4.11, "Voronoi_volume_A3": 17.8, "from_the_nearest_Sc_site_A": 2.88}, "host_atoms_well_off_their_sites": 1, "over_the_lowest_form_eV": {"r²SCAN+rVV10": 0.0}}, {"form": "B", "antisites": ["Sc on Al"], "atoms_between_sites": ["Al"], "Sc_atom_farthest_off_a_site": {"neighbours_A": {"Al": [2.91, 2.91, 2.91, 2.91, 2.91, 2.92, 2.92, 2.92], "Sc": [3.0, 3.0, 3.0, 3.0]}, "next_atom_beyond_those_A": 3.52, "Voronoi_volume_A3": 17.9, "from_the_nearest_Sc_site_A": 2.88}, "host_atoms_well_off_their_sites": 2, "over_the_lowest_form_eV": {"r²SCAN+rVV10": 0.13}}, {"form": "C", "atoms_between_sites": ["Sc"], "Sc_atom_farthest_off_a_site": {"neighbours_A": {"Al": [2.58, 2.58, 2.58, 2.58, 2.58, 2.58]}, "next_atom_beyond_those_A": 3.45, "Voronoi_volume_A3": 16.2, "from_the_nearest_Sc_site_A": 3.53}, "host_atoms_well_off_their_sites": 1, "over_the_lowest_form_eV": {"r²SCAN+rVV10": 0.28}}, {"form": "D", "antisites": ["Sc on Al"], "atoms_between_sites": ["Al"], "Sc_atom_farthest_off_a_site": {"neighbours_A": {"Al": [2.78, 2.85, 2.88, 2.88, 2.89, 2.91, 2.93, 2.93], "Sc": [2.94, 2.94, 3.01, 3.01]}, "next_atom_beyond_those_A": 3.92, "Voronoi_volume_A3": 17.4, "from_the_nearest_Sc_site_A": 2.84}, "host_atoms_well_off_their_sites": 2, "over_the_lowest_form_eV": {"r²SCAN+rVV10": 0.4}}, {"form": "E", "antisites": ["Sc on Al"], "atoms_between_sites": ["Al", "Al"], "Sc_atom_farthest_off_a_site": {"neighbours_A": {"Al": [2.89, 2.89, 2.89, 2.89, 2.9, 2.9, 2.93, 2.93], "Sc": [2.97, 2.97, 2.97, 2.97]}, "next_atom_beyond_those_A": 3.97, "Voronoi_volume_A3": 17.6, "from_the_nearest_Sc_site_A": 2.88}, "host_atoms_well_off_their_sites": 1, "over_the_lowest_form_eV": {"r²SCAN+rVV10": 0.41}}, {"form": "F", "antisites": ["Sc on Al"], "atoms_between_sites": ["Al", "Al"], "Sc_atom_farthest_off_a_site": {"neighbours_A": {"Al": [2.83, 2.83, 2.88, 2.88, 2.91, 2.91, 2.91, 2.91], "Sc": [2.94, 2.94, 3.01, 3.01]}, "next_atom_beyond_those_A": 3.96, "Voronoi_volume_A3": 17.4, "from_the_nearest_Sc_site_A": 2.84}, "host_atoms_well_off_their_sites": 2, "over_the_lowest_form_eV": {"r²SCAN+rVV10": 0.46}}, {"form": "G", "antisites": ["Sc on Al"], "atoms_between_sites": ["Al", "Al"], "Sc_atom_farthest_off_a_site": {"neighbours_A": {"Al": [2.74, 2.83, 2.87, 2.87, 2.89, 2.91, 2.95, 2.95], "Sc": [2.94, 2.94, 3.01, 3.01]}, "next_atom_beyond_those_A": 3.9, "Voronoi_volume_A3": 17.4, "from_the_nearest_Sc_site_A": 2.84}, "host_atoms_well_off_their_sites": 1, "over_the_lowest_form_eV": {"r²SCAN+rVV10": 0.49}}], "main_hops": [{"hop": 1, "between_forms": ["A", "F"], "atoms_that_move_A": [["Al", 1.92], ["Al", 1.92], ["Al", 1.16], ["Al", 1.12]], "Al_at_the_top": {"neighbours_A": {"Al": [2.4, 2.45, 2.48, 2.48, 2.8], "Sc": [2.63, 2.92, 2.93]}, "next_atom_beyond_those_A": 3.26, "Voronoi_volume_A3": 14.8}, "top_over_its_two_ends_eV": {"r²SCAN+rVV10": [0.67, 0.21]}, "top_over_the_lowest_form_eV": {"r²SCAN+rVV10": 0.67}}, {"hop": 2, "between_forms": ["A", "C"], "atoms_that_move_A": [["Al", 2.38], ["Sc", 2.14], ["Al", 1.22]], "Al_at_the_top": {"neighbours_A": {"Al": [2.5, 2.5, 2.5, 2.5, 2.57], "Sc": [2.75]}, "next_atom_beyond_those_A": 3.42, "Voronoi_volume_A3": 16.0}, "top_over_its_two_ends_eV": {"r²SCAN+rVV10": [0.8, 0.53]}, "top_over_the_lowest_form_eV": {"r²SCAN+rVV10": 0.8}}], "lowest_route_in_any_direction": {"hops_in_a_repeat": 4, "repeat_A": 4.08, "highest_hop": 2, "migration_barrier_eV": {"r²SCAN+rVV10": 0.8, "rev-vdW-DF2": 0.8, "RPBE+D4": 0.8}}}], "at_the_interface": [{"defect": "the Sc interstitial", "searched": {"PET-MAD": {"starts": 217, "forms": 14, "paths": 171}, "r²SCAN+rVV10": {"forms": 7, "paths": 6, "further_tops_looked_at": 6}}, "forms": [{"form": "A", "atoms_between_sites": ["Sc"], "Sc_atom_farthest_off_a_site": {"height_A": -0.07, "neighbours_A": {"C": [2.38, 2.38, 2.53, 2.53, 2.68, 2.69], "Al": [2.7, 2.7, 2.83]}, "next_atom_beyond_those_A": 3.25, "Voronoi_volume_A3": 18.8, "from_the_nearest_Sc_site_A": 3.45, "Bader_charge_e": 1.4}, "host_atoms_well_off_their_sites": 1, "over_the_lowest_form_eV": {"r²SCAN+rVV10": 0.0}}, {"form": "B", "atoms_between_sites": ["Sc"], "Sc_atom_farthest_off_a_site": {"height_A": 0.03, "neighbours_A": {"C": [2.36, 2.36, 2.48, 2.49, 2.6, 2.61], "Al": [2.68, 2.68, 2.86]}, "next_atom_beyond_those_A": 3.25, "Voronoi_volume_A3": 18.7, "from_the_nearest_Sc_site_A": 3.45, "Bader_charge_e": 1.43}, "host_atoms_well_off_their_sites": 1, "over_the_lowest_form_eV": {"r²SCAN+rVV10": 0.15}}, {"form": "C", "atoms_between_sites": ["Al", "Sc"], "Sc_atom_farthest_off_a_site": {"height_A": -0.09, "neighbours_A": {"C": [2.39, 2.4, 2.53, 2.53, 2.69, 2.69], "Al": [2.56]}, "next_atom_beyond_those_A": 3.02, "Voronoi_volume_A3": 19.4, "from_the_nearest_Sc_site_A": 3.43}, "host_atoms_well_off_their_sites": 1, "over_the_lowest_form_eV": {"r²SCAN+rVV10": 0.44}}, {"form": "D", "atoms_between_sites": ["Sc"], "Sc_atom_farthest_off_a_site": {"height_A": 0.02, "neighbours_A": {"Sc": [2.42], "C": [2.45, 2.45, 2.46, 2.46, 2.46, 2.46]}, "next_atom_beyond_those_A": 3.37, "Voronoi_volume_A3": 18.8, "from_the_nearest_Sc_site_A": 1.95, "Bader_charge_e": 1.36}, "host_atoms_well_off_their_sites": 1, "over_the_lowest_form_eV": {"r²SCAN+rVV10": 0.74}}, {"form": "E", "atoms_between_sites": ["Sc"], "Sc_atom_farthest_off_a_site": {"height_A": 0.08, "neighbours_A": {"C": [2.37, 2.41, 2.43, 2.47, 2.5, 2.51], "Al": [2.65], "Sc": [2.88]}, "next_atom_beyond_those_A": 3.09, "Voronoi_volume_A3": 19.3, "from_the_nearest_Sc_site_A": 2.58, "Bader_charge_e": 1.4}, "host_atoms_well_off_their_sites": 1, "over_the_lowest_form_eV": {"r²SCAN+rVV10": 0.83}}, {"form": "F", "atoms_between_sites": ["Sc"], "Sc_atom_farthest_off_a_site": {"height_A": 0.07, "neighbours_A": {"C": [2.37, 2.4, 2.42, 2.48, 2.51, 2.52], "Al": [2.64], "Sc": [2.88]}, "next_atom_beyond_those_A": 3.07, "Voronoi_volume_A3": 19.3, "from_the_nearest_Sc_site_A": 2.6, "Bader_charge_e": 1.4}, "host_atoms_well_off_their_sites": 1, "over_the_lowest_form_eV": {"r²SCAN+rVV10": 0.84}}, {"form": "G", "atoms_between_sites": ["Al", "Al", "Al", "Sc"], "Sc_atom_farthest_off_a_site": {"height_A": -2.4, "neighbours_A": {"Al": [2.7, 2.71, 2.71, 2.75, 2.76, 2.77], "Sc": [3.19, 3.2, 3.21]}, "next_atom_beyond_those_A": 3.74, "Voronoi_volume_A3": 19.1, "from_the_nearest_Sc_site_A": 3.33}, "host_atoms_well_off_their_sites": 1, "over_the_lowest_form_eV": {"r²SCAN+rVV10": 1.39}}], "main_hops": [{"hop": 1, "between_forms": ["A", "F"], "atoms_that_move_A": [["Sc", 2.18]], "Sc_at_the_top": {"height_A": -0.01, "neighbours_A": {"C": [2.3, 2.36, 2.51, 2.63, 2.79, 2.84], "Al": [2.57]}, "next_atom_beyond_those_A": 2.98, "Voronoi_volume_A3": 19.8}, "top_over_its_two_ends_eV": {"r²SCAN+rVV10": [0.9, 0.06]}, "top_over_the_lowest_form_eV": {"r²SCAN+rVV10": 0.9}}, {"hop": 2, "between_forms": ["A", "E"], "atoms_that_move_A": [["Sc", 2.22]], "Sc_at_the_top": {"height_A": -0.01, "neighbours_A": {"C": [2.3, 2.34, 2.54, 2.61, 2.83, 2.86], "Al": [2.57]}, "next_atom_beyond_those_A": 2.95, "Voronoi_volume_A3": 19.8}, "top_over_its_two_ends_eV": {"r²SCAN+rVV10": [0.91, 0.08]}, "top_over_the_lowest_form_eV": {"r²SCAN+rVV10": 0.91}}, {"hop": 3, "between_forms": ["B", "E"], "atoms_that_move_A": [["Sc", 2.16]], "Sc_at_the_top": {"height_A": 0.03, "neighbours_A": {"C": [2.29, 2.31]}, "next_atom_beyond_those_A": 2.55, "Voronoi_volume_A3": 19.8, "Bader_charge_e": 1.39}, "top_over_its_two_ends_eV": {"r²SCAN+rVV10": [0.78, 0.09]}, "top_over_the_lowest_form_eV": {"r²SCAN+rVV10": 0.92}}, {"hop": 4, "between_forms": ["F", "B"], "atoms_that_move_A": [["Sc", 2.17]], "Sc_at_the_top": {"height_A": 0.02, "neighbours_A": {"C": [2.29, 2.3, 2.59, 2.59], "Al": [2.55]}, "next_atom_beyond_those_A": 2.88, "Voronoi_volume_A3": 19.9, "Bader_charge_e": 1.38}, "top_over_its_two_ends_eV": {"r²SCAN+rVV10": [0.09, 0.78]}, "top_over_the_lowest_form_eV": {"r²SCAN+rVV10": 0.93}}], "lowest_route_along_[10-1]": {"hops_in_a_repeat": 8, "repeat_A": {"[10-1]": 8.66, "[-12-1]": 5.0}, "highest_hop": 4, "migration_barrier_eV": {"r²SCAN+rVV10": 0.93, "rev-vdW-DF2": 0.81}}, "lowest_route_along_[-12-1]": {"hops_in_a_repeat": 8, "repeat_A": {"[10-1]": 8.66, "[-12-1]": 5.0}, "highest_hop": 4, "migration_barrier_eV": {"r²SCAN+rVV10": 0.93, "rev-vdW-DF2": 0.81}}}], "result": {"in the perfect crystal": {"migration_barrier_eV": {"r²SCAN+rVV10": 0.8, "rev-vdW-DF2": 0.8, "RPBE+D4": 0.8}}, "along [10-1]": {"migration_barrier_eV": {"r²SCAN+rVV10": 0.93, "rev-vdW-DF2": 0.81}}, "along [-12-1]": {"migration_barrier_eV": {"r²SCAN+rVV10": 0.93, "rev-vdW-DF2": 0.81}}, "segregation_energy_eV_negative_if_bound": {"r²SCAN+rVV10": -4.15, "rev-vdW-DF2": -3.7, "RPBE+D4": -3.77}, "easiest_top_over_the_lowest_state_in_the_perfect_crystal_eV": {"r²SCAN+rVV10": -3.22, "rev-vdW-DF2": -2.89}, "easiest_direction_less_the_perfect_crystal_eV": {"r²SCAN+rVV10": 0.12, "rev-vdW-DF2": 0.01}, "agreement": "In r²SCAN+rVV10 the migration barrier is higher along the interface. In rev-vdW-DF2 the difference is within 0.05 eV of zero. They span 0.11 eV, or 92% of the largest.", "with_the_segregation_energy_counted": {"about": "That difference plus the segregation energy is the change in the activation energy of the flux that this defect carries, while it's dilute and in equilibrium with the perfect crystal. A strongly bound one soon fills its sites, and then gains less. Another defect may carry more.", "easiest_direction_less_the_perfect_crystal_eV": {"r²SCAN+rVV10": -4.02, "rev-vdW-DF2": -3.69}, "agreement": "The methods agree on the sign. In r²SCAN+rVV10 and rev-vdW-DF2 that flux has a lower activation energy along the interface. They span 0.33 eV, or 8% of the largest."}, "log10_rates": {"about": "The common logarithm of (kT/h) exp(−E/kT), per second, with that migration barrier as E. The prefactor is assumed, and entropies and correlation are left out, so it may be off by a few powers of ten. It's for a defect that is already there.", "at_100_C": {"easiest direction": {"r²SCAN+rVV10": 0.3, "rev-vdW-DF2": 2.0, "spread": 1.7}, "perfect crystal": {"r²SCAN+rVV10": 2.1, "rev-vdW-DF2": 2.1, "RPBE+D4": 2.1, "spread": 0.0}}, "at_400_C": {"easiest direction": {"r²SCAN+rVV10": 6.2, "rev-vdW-DF2": 7.1, "spread": 0.9}, "perfect crystal": {"r²SCAN+rVV10": 7.2, "rev-vdW-DF2": 7.2, "RPBE+D4": 7.2, "spread": 0.0}}}}, "structures": {"of": "the Sc interstitial, at the interface, relaxed in r²SCAN+rVV10", "cell_A": [[8.6554, 4.9972, 0.0], [-8.6554, 4.9972, 0.0], [0.0, 0.0, 22.6063]], "interface_at_z_A": 11.3, "symbols": "Al Al Al Al Al Al Al Al Al C C C C C C C C C C C C C C C C C C C C C C C C C C C C C C C C Sc Sc Sc Al Al Al Al Al Al Al Al Al Al Al Al Al Al Al Al Al Al Al Al Al Al Al Al Al Al Al Al Al Al Al Al Al Al Al Al Al Al Al Al Al Al Al Al Al C C C C C C C C C C C C C C C C C C C C C C C C C C C C C C C C Sc Sc Sc Sc Sc Sc Sc Sc Sc Sc Sc Sc Sc Sc Sc Sc", "lowest_form_A": [[0.74, 2.06, 20.08], [2.15, -0.39, 20.08], [6.46, -2.94, 20.09], [6.51, 2.06, 20.08], [7.93, -0.39, 20.08], [3.57, 2.06, 20.08], [3.62, 7.06, 20.09], [5.04, 4.61, 20.09], [0.69, 7.06, 20.08], [6.48, 3.74, 16.47], [5.76, 2.49, 16.47], [4.32, 4.99, 16.45], [3.6, 3.74, 16.47], [4.32, 2.49, 16.47], [3.6, 1.25, 16.48], [2.15, 6.24, 16.47], [1.43, 4.99, 16.48], [2.15, 3.74, 16.48], [1.43, 2.49, 16.48], [2.15, 1.24, 16.47], [1.43, -0.0, 16.48], [8.65, 2.49, 16.48], [7.92, 1.24, 16.48], [8.64, -0.0, 16.48], [7.92, -1.25, 16.47], [8.65, -2.5, 16.47], [7.92, -3.75, 16.47], [8.65, 4.99, 16.48], [7.92, 3.74, 16.48], [6.48, 1.25, 16.48], [5.76, -0.01, 16.48], [6.48, -1.26, 16.47], [5.76, -2.5, 16.45], [6.48, 6.24, 16.45], [5.76, 4.99, 16.45], [4.32, -0.01, 16.48], [3.6, -1.26, 16.47], [4.32, 7.49, 16.45], [3.6, 6.24, 16.45], [2.15, 8.74, 16.47], [1.43, 7.49, 16.47], [7.92, 4.58, 20.22], [5.04, -0.42, 20.22], [2.15, 4.58, 20.22], [3.58, 0.46, 22.5], [5.04, -2.08, 22.51], [0.73, 0.46, 22.5], [0.69, 5.46, 22.5], [2.15, 2.92, 22.51], [6.5, 0.46, 22.5], [6.46, 5.46, 22.5], [7.92, 2.92, 22.51], [3.62, 5.46, 22.5], [6.48, -1.19, 2.28], [7.92, -3.69, 2.28], [3.59, -1.19, 2.28], [3.59, 3.81, 2.28], [5.04, 1.31, 2.27], [0.71, 3.81, 2.28], [0.7, 8.81, 2.28], [2.15, 6.3, 2.27], [6.48, 3.81, 2.28], [0.7, 2.17, 4.64], [2.14, -0.32, 4.63], [6.49, -2.82, 4.64], [6.48, 2.17, 4.62], [7.92, -0.34, 4.64], [3.59, 2.17, 4.62], [3.6, 7.17, 4.62], [5.04, 4.68, 4.63], [0.71, 7.17, 4.62], [3.6, 0.52, 7.04], [5.01, -1.96, 6.99], [0.69, 0.51, 7.03], [0.73, 5.54, 6.98], [2.17, 3.04, 6.99], [6.45, 0.54, 6.98], [6.49, 5.5, 7.03], [7.92, 3.04, 7.03], [3.58, 5.52, 7.04], [6.22, -0.97, 9.26], [7.92, -3.8, 9.38], [3.52, -1.08, 9.46], [3.66, 3.92, 9.46], [4.98, 1.43, 9.47], [0.96, 4.03, 9.25], [0.69, 8.84, 9.46], [2.2, 6.43, 9.47], [6.48, 3.84, 9.47], [6.47, 3.73, 13.19], [5.03, 3.73, 13.18], [4.31, 4.98, 13.18], [2.87, 4.98, 13.19], [4.31, 2.48, 13.18], [2.87, 2.48, 13.2], [2.15, 6.23, 13.19], [0.71, 6.23, 13.19], [2.15, 3.73, 13.21], [0.71, 3.73, 13.27], [2.15, 1.23, 13.2], [0.71, 1.22, 13.24], [8.64, 2.48, 13.19], [7.2, 2.48, 13.18], [8.64, -0.01, 13.23], [7.19, -0.01, 13.23], [8.64, -2.53, 13.33], [7.19, -2.53, 13.33], [8.64, 4.97, 13.22], [7.2, 4.97, 13.22], [6.47, 1.24, 13.19], [5.03, 1.23, 13.18], [6.46, -1.27, 13.27], [5.02, -1.27, 13.21], [6.47, 6.22, 13.23], [5.03, 6.23, 13.19], [4.31, -0.02, 13.19], [2.87, -0.02, 13.18], [4.3, 7.48, 13.2], [2.87, 7.48, 13.18], [2.15, 8.73, 13.18], [0.7, 8.73, 13.19], [2.15, 7.95, 22.56], [7.92, -2.05, 22.56], [5.04, 2.95, 22.56], [5.04, 6.31, 2.28], [2.15, 1.31, 2.28], [7.92, 1.31, 2.28], [7.92, 4.66, 4.64], [5.02, -0.32, 4.63], [2.16, 4.67, 4.63], [2.14, 8.03, 6.92], [7.92, -1.96, 7.01], [5.04, 3.03, 6.92], [5.08, 6.43, 9.36], [2.09, 1.43, 9.36], [7.92, 1.32, 9.32], [7.92, -1.66, 11.24]], "top_of_the_easiest_route_A": [[0.74, 2.06, 20.08], [2.15, -0.39, 20.08], [6.46, -2.94, 20.09], [6.51, 2.06, 20.08], [7.93, -0.39, 20.08], [3.57, 2.06, 20.08], [3.62, 7.06, 20.09], [5.04, 4.61, 20.09], [0.69, 7.06, 20.08], [6.48, 3.74, 16.47], [5.76, 2.49, 16.47], [4.32, 4.99, 16.45], [3.6, 3.74, 16.47], [4.32, 2.49, 16.47], [3.6, 1.25, 16.48], [2.15, 6.24, 16.47], [1.43, 4.99, 16.48], [2.15, 3.74, 16.48], [1.43, 2.49, 16.48], [2.15, 1.24, 16.47], [1.43, -0.0, 16.48], [8.65, 2.49, 16.48], [7.92, 1.24, 16.48], [8.64, -0.0, 16.48], [7.92, -1.25, 16.47], [8.65, -2.5, 16.47], [7.92, -3.75, 16.47], [8.65, 4.99, 16.48], [7.92, 3.74, 16.48], [6.48, 1.25, 16.48], [5.76, -0.01, 16.48], [6.48, -1.26, 16.47], [5.76, -2.5, 16.45], [6.48, 6.24, 16.45], [5.76, 4.99, 16.45], [4.32, -0.01, 16.48], [3.6, -1.26, 16.47], [4.32, 7.49, 16.45], [3.6, 6.24, 16.45], [2.15, 8.74, 16.47], [1.43, 7.49, 16.47], [7.92, 4.58, 20.22], [5.04, -0.42, 20.22], [2.15, 4.58, 20.22], [3.6, 0.46, 22.49], [5.07, -2.08, 22.5], [0.76, 0.46, 22.49], [0.71, 5.45, 22.49], [2.18, 2.91, 22.5], [6.53, 0.46, 22.49], [6.49, 5.45, 22.5], [7.95, 2.91, 22.5], [3.65, 5.45, 22.49], [6.52, -1.2, 2.26], [7.97, -3.7, 2.26], [3.65, -1.19, 2.25], [3.64, 3.8, 2.26], [5.08, 1.3, 2.26], [0.76, 3.8, 2.26], [0.75, 8.8, 2.25], [2.2, 6.3, 2.25], [6.53, 3.8, 2.26], [0.78, 2.16, 4.62], [2.22, -0.32, 4.57], [6.56, -2.84, 4.61], [6.55, 2.15, 4.62], [7.98, -0.36, 4.6], [3.66, 2.16, 4.62], [3.67, 7.15, 4.56], [5.12, 4.64, 4.59], [0.77, 7.15, 4.57], [3.7, 0.52, 7.0], [5.12, -1.94, 6.98], [0.78, 0.51, 7.0], [0.76, 5.5, 6.89], [2.24, 3.05, 7.01], [6.54, 0.5, 7.01], [6.61, 5.49, 6.97], [8.01, 3.04, 6.99], [3.7, 5.5, 6.87], [6.57, -1.14, 9.45], [8.03, -3.67, 9.45], [3.68, -1.2, 9.49], [3.74, 3.85, 9.41], [5.14, 1.3, 9.45], [0.87, 3.88, 9.48], [0.83, 8.86, 9.43], [2.2, 6.4, 8.93], [6.65, 3.86, 9.43], [6.47, 3.74, 13.21], [5.03, 3.74, 13.25], [4.31, 4.98, 13.32], [2.86, 4.98, 13.45], [4.31, 2.49, 13.25], [2.87, 2.49, 13.25], [2.13, 6.24, 13.45], [0.69, 6.24, 13.32], [2.14, 3.73, 13.32], [0.69, 3.74, 13.28], [2.14, 1.25, 13.2], [0.7, 1.25, 13.2], [8.63, 2.5, 13.25], [7.19, 2.49, 13.22], [8.63, -0.01, 13.29], [7.19, -0.0, 13.23], [8.63, -2.5, 13.22], [7.19, -2.5, 13.2], [8.63, 4.99, 13.2], [7.19, 4.99, 13.2], [6.47, 1.25, 13.22], [5.03, 1.25, 13.22], [6.47, -1.26, 13.21], [5.03, -1.25, 13.21], [6.47, 6.24, 13.19], [5.03, 6.24, 13.24], [4.31, -0.0, 13.21], [2.87, -0.0, 13.21], [4.31, 7.5, 13.26], [2.86, 7.5, 13.33], [2.14, 8.75, 13.25], [0.7, 8.75, 13.24], [2.18, 7.94, 22.54], [7.95, -2.05, 22.55], [5.07, 2.94, 22.55], [5.09, 6.29, 2.25], [2.2, 1.31, 2.26], [7.97, 1.3, 2.26], [8.0, 4.65, 4.61], [5.1, -0.34, 4.62], [2.22, 4.65, 4.59], [2.24, 8.05, 6.81], [8.01, -1.99, 6.96], [5.13, 3.01, 6.95], [5.14, 6.34, 9.18], [2.26, 1.36, 9.31], [8.05, 1.34, 9.3], [2.91, 5.86, 11.33]]}, "notes_on_the_results": {"doubts": ["For the Sc interstitial, at the interface: in RPBE+D4, the point that the search took for its top along [10-1] lies under its lowest form or another point of that route, so no barrier is given, nor any value that this route might decide.", "For the Sc interstitial, at the interface: in RPBE+D4, the point that the search took for its top along [-12-1] lies under its lowest form or another point of that route, so no barrier is given, nor any value that this route might decide.", "For the Sc interstitial, in the perfect crystal: its lowest form has an atom on another element's site, and might come apart.", "For the Sc interstitial, in the perfect crystal: its route in any direction passes a form with an atom on another element's site, and such routes weren't sought systematically."]}, "run_times": ["r²SCAN+rVV10 stresses of the perfect crystal, for its lattice, in the DFT code (4 atoms): 7 s on 16 vCPUs (AMD EPYC).", "search for forms and paths on the learned potential PET-MAD (137 atoms): 2,787 s on 16 vCPUs (AMD EPYC).", "r²SCAN+rVV10 relaxations of forms, paths and saddles in the DFT code, 21 runs (109 to 137 atoms): 65 to 891 s each on 8 vCPUs (AMD EPYC, AMD EPYC 9755, Intel Xeon).", "search for forms and paths on the learned potential PET-MAD, 8 runs (109 to 137 atoms): 3 to 3,686 s each on 8 vCPUs (AMD EPYC).", "r²SCAN+rVV10 single point, with a search for lower electronic states, in the DFT code, 12 runs (136 to 137 atoms): 237 to 522 s each on 16 vCPUs (AMD EPYC, AMD EPYC 9755, Intel Xeon, Intel Xeon 6975P-C).", "rev-vdW-DF2 stresses of the perfect crystal, for its lattice, in the DFT code (4 atoms): 7 s on 16 vCPUs (AMD EPYC).", "rev-vdW-DF2 single point, with a search for lower electronic states, in the DFT code, 3 runs (137 atoms): 186 to 296 s each on 16 vCPUs (AMD EPYC 9755, Intel Xeon 6975P-C).", "RPBE+D4 stresses of the perfect crystal, for its lattice, in the DFT code (4 atoms): 8 s on 16 vCPUs (AMD EPYC).", "RPBE+D4 single point, with a search for lower electronic states, in the DFT code, 3 runs (137 atoms): 85 to 235 s each on 16 vCPUs (AMD EPYC 9R45, Intel Xeon 6975P-C, Intel Xeon Platinum 8375C).", "rev-vdW-DF2 single point, with a search for lower electronic states, in the DFT code (136 atoms): 17 s on one H200.", "RPBE+D4 single point, with a search for lower electronic states, in the DFT code (136 atoms): 14 s on one H200.", "r²SCAN+rVV10 single point, with a search for lower electronic states, in the DFT code, 10 runs (108 to 109 atoms): 185 to 827 s each on 8 vCPUs (AMD EPYC, AMD EPYC 9755, Intel Xeon).", "rev-vdW-DF2 single point, with a search for lower electronic states, in the DFT code, 3 runs (108 to 109 atoms): 97 to 253 s each on 8 vCPUs (AMD EPYC, Intel Xeon).", "RPBE+D4 single point, with a search for lower electronic states, in the DFT code, 3 runs (108 to 109 atoms): 90 to 182 s each on 8 vCPUs (AMD EPYC)."]}